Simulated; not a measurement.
{"formula": "Mn3Ta2S8", "space_group": "Pbam", "property": "plasma frequency and Fermi velocity", "method": {"name": "r²SCAN", "program": "The DFT code and BoltzTraP2 26.3.1", "known_error": "In our tests on 28 metals, its plasma frequencies missed the measured ones by 13% in the median and were mostly too high, most of all in the magnets Fe and FeSn, at 1.7 and 2.6 times the measured."}, "notes": ["BoltzTraP2 interpolated the bands from 204 irreducible k-points. The sums over the Fermi surface are at 300 K, without spin–orbit coupling. The plasma frequency is Drude's, unscreened. All electrons are taken to have one mean free path λ, which isn't calculated. Correlations that make electrons heavier are left out.", "These are the figures of the magnetic order that is given, and can change much with that order.", "The remaining notes are on the crystal's structure and ground state.", "Without a U, r²SCAN can turn an insulating sulfide or selenide with moments into a metal, as r²SCAN did GaV₄S₈ in our tests, though most such metals had no gap in HSE06 either.", "r²SCAN can give a metal moments that are too large, or that the real one lacks, and can choose the wrong order."], "values": {"plasma_frequency_eV": 0.79, "rms_fermi_velocity_1e5_m_per_s": 1.47, "resistivity_times_mean_free_path_1e-16_ohm_m2": 135, "lowest_plasma_frequency_eV": 0.31, "highest_plasma_frequency_eV": 1.17, "resistivity_times_mean_free_path_along_best_axis_1e-16_ohm_m2": 76.6, "resistivity_times_mean_free_path_along_worst_axis_1e-16_ohm_m2": 521, "spin_polarisation_of_current_percent": -100}, "structure": {"cell": {"a": 10.694, "b": 14.803, "c": 3.337}, "sites": [["Mn", "2a", 0, 0, 0], ["Mn", "4g", 0.1431, 0.2714, 0], ["Ta", "4h", 0.1875, 0.8794, 0.5], ["S", "4g", 0.0207, 0.8451, 0], ["S", "4g", 0.2134, 1.0009, 0], ["S", "4h", 0.0814, 0.3704, 0.5], ["S", "4h", 0.2283, 0.715, 0.5]], "relaxed_in": "r²SCAN", "starting_structure": "a guess, made by putting other elements into another crystal's structure, and relaxing or resizing it with learned potentials"}, "ground_state": {"method": "r²SCAN", "program": "dft", "energy_above_hull_meV_per_atom": 67, "magnetic_order": "ferromagnetic"}, "notes_on_the_results": {"notes": ["The plasma frequency is 1.17 eV along c, 0.64 along a and 0.31 along b, with a root mean square of 0.79.", "The resistivity times λ is 76.6 × 10⁻¹⁶ Ω m² along c, 137 along a and 521 along b, with a harmonic mean of 135.", "The mean plasma frequency is 0.00 eV for the majority spin and 0.79 eV for the minority spin, which add in squares. In these sums the two spins have 0.00 and 0.23 states per eV and atom. With one relaxation time, the current's spin polarisation is 100%, in favour of the minority spin."]}, "run_times": {"this_property": ["r²SCAN single point with band energies, 7 runs (26 atoms, 192 k-points, spin-polarised): from 63 s (bands at 40 k-points) to 1.8 min (bands at 160 k-points) on 16 vCPUs (AMD EPYC), summing to 11 min.", "BoltzTraP2, band interpolation and Boltzmann transport, 3 runs (26 atoms): from 2 s (11 bands, 40 irreducible k-points) to 3 s (10 bands, 204 irreducible k-points) on 4 vCPUs (AMD EPYC), summing to 7 s.", "Together these used 2.9 vCPU-hours."]}}